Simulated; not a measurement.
{"film": "amorphous Ga–Sn–Zn oxide (Ga:Sn:Zn = 1:2:4)", "defect": "one H in an oxygen vacancy", "series": "Single H atoms in oxygen vacancies in amorphous Ga–Sn–Zn oxide (Ga:Sn:Zn = 1:2:4), from site to site", "method": "Plane-wave PAW DFT in our DFT code, at the one k-point (¼, ¼, ¼) and at the film's own fixed lattice. r²SCAN found the structures, with the middle of a smooth cutoff at 330 eV in the searches and then at 540 eV. HSE06, DD-PBE0 and HISS are single points at those structures, at 510 eV. DD-PBE0 has 1/ε∞ = 0.275 of exact exchange, by the film's calculated ε∞, and HISS is a double range-separated hybrid. An even number of electrons was relaxed without spin, and then tested for a lower magnetic state in r²SCAN, but in the hybrids only at saddles with a narrow gap. \"HSE06, relaxed\" is no single point, but has each structure converged again in HSE06. At each charge DFT relaxed starting structures about the site, and for a full shell that stayed there a learned potential proposed more. The lowest form at the site was taken, which needn't be the lowest in the cell. Where hops were searched, it then settled, step by step, into any lower minimum that it reaches with its electrons kept, either over less than 0.2 eV or, if that minimum is no hop away, by a way no higher than its lowest hop. Values are for the settled form unless they say otherwise. Only forms with the H on metal were searched, and a hydroxyl beside trapped electrons may lie lower, as one did by 1.1 eV in r²SCAN in a cell of amorphous SnO₂. Further electrons count as the defect's if a metal within 4.2 Å of the H has a good share of them, so their trap may be a new bond beside it. Some starts at −1 moved metals, an O or the H by 1 to 3 Å to make room for one, and how fast such a form arises is unknown. The learned potential followed up only the first round of those starts, and only where that gave a new or lower form. A hop moves an O or H by over 1.5 Å to another site, or changes what an H is bonded to. It keeps any trapped electrons at every minimum and saddle on its way, and in r²SCAN has a barrier back of at least 0.15 eV. Its barrier is r²SCAN's highest saddle over the start, with no zero-point energy or correction for images. Where it has several, those within 0.1 eV of that one were tested too, and some lower ones, as where its prefactor is large. Its rate adds the waiting time over any of them that lengthens the wait by a quarter or more in some method. An untested one may still be the slowest. A rate is along that one way, and counts no time in any minimum but the start. A hop's end may fall further. A single hop may be undone, so these aren't the activation energies of diffusion. Climbing-image nudged elastic bands (NEBs) ran towards the likeliest neighbouring minima. A saddle was sought at each hump, and any that converged was relaxed down both sides, until saddles, or NEBs with no hump, joined the two ends, or a few rounds had run. The lowest hops found are given, with each sort of end in turn. Rates are from harmonic transition-state theory with quantum modes and no thermal expansion, times Skodje and Truhlar's tunnelling factor for a parabolic barrier. A prefactor is one saddle's rate divided by exp(−barrier/kT), so it includes the zero-point energy, which the barrier leaves out. Every method's rate has r²SCAN's prefactor, in which any other mode within 15 cm⁻¹ of zero counts as 15. The modes are the whole cell's, at the lower cutoff. Structures and charges are r²SCAN's. A metal counts as bonded to O and to H within 2.35 and 2.2 Å for Ga, 2.6 and 2.35 Å for Sn and 2.5 and 2.25 Å for Zn. A bond to O is broken or made if it passes that by 0.15 Å on both sides. Coordinates are in Å from the O, the vacant site, the H or the middle of two H.", "film's_making": "The film is modelled by 6 cubic and periodic cells of 165 atoms, with no surface and no hydrogen of their own. They're fully oxidised (Ga at +3, Sn at +4, Zn at +2), so no cation dopes them, and they have no carriers. A learned potential cooled each from a melt, at 30 K/ps from 1,900 to 700 K, at no pressure. Its cations began mixed at random, and cells so small can't show whether they would separate. r²SCAN relaxed the cells to zero pressure, though a cube keeps a shear stress, mostly of 1 to 2 GPa, and aged them: it put a vacancy (neutral, and +2) or a proton at each O, or a hydride beside each metal atom, relaxed, undid that and relaxed again, and kept forms that were over 0.04 eV lower with no O–O or metal–metal bond. A wider search can still find lower ones. A sputtered or ALD film isn't made so, and its structure may differ.", "known_errors": "A random sample of defects was repeated, across some tens of amorphous oxides of In or Sn with various other cations. At the same structures, 55 r²SCAN barriers differed in VASP by 0.04 eV (root mean square; 5% of their mean). Against the RPA at the same structures, 227 barriers differed by 14% of their mean in r²SCAN, 8% in HSE06, 7% in DD-PBE0 and 18% in HISS (root mean squares). On average r²SCAN's were 7% lower, and HISS's 7% higher. The following tests are of the same methods in amorphous In–Ga–Zn oxides, and not in this film. At 34 sites r²SCAN's search was repeated with twice the effort and another seed. Of their 50 lowest barriers, 37 stayed within 0.05 eV. The rest moved by a median of 24%, and three several-fold, mostly as the defect began in another form. At the full cutoff and with opposite finite differences, 12 hops' r²SCAN prefactors moved by 0.08 of a decade (root mean square; 20%), but the harmonic approximation itself wasn't tested. Converged again in cells eight times as large, in r²SCAN at the lower cutoff, 61 barriers moved by 0.10 eV (root mean square; 12% of their mean), and most where the defect rearranges the film widely. Nine more had saddles whose filled level lay over r²SCAN's conduction edge or within 0.3 eV of it, and at least four of those ionised. Even with their electrons kept at the defect, the nine fell by 25% on average (17% in HSE06 at those structures), and two by over 75%.", "lab_check": "Nothing that this method gives for defects in this film has been checked against measurements. Against six measured amorphous oxides with Sn or Mg, HSE06's gaps were on average 31% too narrow, and HISS's and DD-PBE0's 12 and 15% off (root mean squares). What follows is of the same method in oxides of In, Ga and Zn alone. We found no measured barrier or rate that is known to be this defect's, so these values are unchecked. Models of films' anneals and transistors' drift that were built on like calculations have missed their tests against measurements.", "cell": {"atoms": "Ga10 Sn20 Zn40 O95", "side_Å": 12.75, "film's_density_g/cm³": 5.86}, "site": "cell 5, site 118 (GaSnZn), an O that was chosen at random, apart from its cell's others", "charges": [{"charge": "+1", "start": {"vacant_O_site_in_the_perfect_film": {"its_metals_(and_how_many_O_each_has)": "Ga at 1.85 Å (4 O), Zn at 1.96 Å (3 O), Sn at 2.06 Å (5 O)", "Bader_charge_e": -1.29, "electron's_potential_energy_over_the_mean_at_O_eV": -0.54}, "hydrogen_is": "H on metal", "hydrogen": [{"nearest_O_Å": 2.729, "its_metals": "Ga at 1.63 Å (3 O), Sn at 2.07 Å (4 O)", "Bader_charge_e": -0.43}]}, "search": "50 relaxations at neighbouring places, 23 NEBs and 28 saddles", "hops": [{"hop": "from H on metal to a hydroxyl", "saddles_on_the_way": 1, "H_moves_Å": [2.54], "film's_change": {"furthest_move": "Sn by 0.36 Å"}, "saddle": {"its_unstable_mode_moves_most": "H", "hydrogen": [{"nearest_O_Å": 1.557, "its_metals": "Ga at 1.76 Å (3 O)", "Bader_charge_e": -0.01}], "atoms_within_3.5_Å_of_the_moving_H_xyz": "H 0.00 0.00 0.00; O 0.92 -0.94 -0.84; Ga -1.68 0.19 -0.48; O -1.14 0.78 -2.17; Ga -0.23 -2.28 -1.52; O -1.90 -1.88 -0.68; Sn -0.17 2.47 1.25; Zn 0.61 2.10 -2.17; Zn 1.90 -2.44 0.12; O -0.32 3.01 -0.67; Zn 2.50 -0.37 -1.88; O 1.22 1.68 2.43; O 2.20 -1.81 1.87; O -2.32 -1.50 2.02; O 2.42 1.60 -1.82; O 0.10 -3.49 -0.14", "imaginary_wavenumber_cm⁻¹": 1206}, "end": {"hydrogen_is": "a hydroxyl", "hydrogen": [{"nearest_O_Å": 0.968, "next_O_Å": 2.7, "between_those_O_Å": 3.0, "nearest_O's_metals": "Ga at 1.95 Å (4 O), Zn at 1.99 Å (4 O), Zn at 2.16 Å (4 O)", "Bader_charge_e": 0.59}], "trapped_electrons": {"in_a_bond_or_lone_pair_whose_level_is_mixed_with_r²SCAN's_highest_valence_state,_or_lies_under_it": "Sn with 4 O (and gains 0.57 e), Ga with 3 O (and gains 0.65 e)", "closest_of_those_metals": "Sn–Ga at 2.83 Å, against 3.47 in the perfect film"}}, "end_over_the_start_eV": {"r²SCAN": -0.46, "HSE06": -0.48, "DD-PBE0": -0.46, "HISS": -0.36, "HSE06, relaxed": -0.48}, "barrier_eV": {"r²SCAN": 1.21, "HSE06": 1.33, "DD-PBE0": 1.38, "HISS": 1.59, "HSE06, relaxed": 1.32}, "barrier's_range_across_methods": {"eV": 0.38, "percent_of_their_mean": 28}, "zero-point_change_eV": -0.09, "rates": {"100 °C": {"prefactor_THz": 360.0, "log10_of_the_rate_per_second": {"r²SCAN": -1.8, "HSE06": -3.4, "DD-PBE0": -4.0, "HISS": -6.9, "HSE06, relaxed": -3.3}, "range_in_decades": 5.1, "H's_rate_over_D's": 3.3}, "250 °C": {"prefactor_THz": 120.0, "log10_of_the_rate_per_second": {"r²SCAN": 2.4, "HSE06": 1.3, "DD-PBE0": 0.8, "HISS": -1.2, "HSE06, relaxed": 1.4}, "range_in_decades": 3.6, "H's_rate_over_D's": 2.1}, "400 °C": {"prefactor_THz": 83.0, "log10_of_the_rate_per_second": {"r²SCAN": 4.8, "HSE06": 4.0, "DD-PBE0": 3.6, "HISS": 2.0, "HSE06, relaxed": 4.0}, "range_in_decades": 2.8, "H's_rate_over_D's": 1.7}}}, {"hop": "from H on metal to a hydroxyl", "saddles_on_the_way": 1, "H_moves_Å": [2.47], "film's_change": {"furthest_move": "O by 0.98 Å", "move_over_0.5_Å": "2 O, 1 Zn and 1 Sn", "bonds_broken": "1 Ga–O and 3 Zn–O", "bonds_made": "1 Zn–O"}, "saddle": {"its_unstable_mode_moves_most": "H", "hydrogen": [{"nearest_O_Å": 1.386, "next_O_Å": 2.78, "between_those_O_Å": 2.79, "nearest_O's_metals": "Zn at 2.02 Å (5 O), Sn at 2.02 Å (4 O), Zn at 2.18 Å (5 O)", "its_metals": "Ga at 1.86 Å (3 O), Sn at 2.19 Å (4 O)", "Bader_charge_e": 0.05}], "atoms_within_3.5_Å_of_the_moving_H_xyz": "H 0.00 0.00 0.00; O 0.02 1.05 0.91; Ga -0.01 -1.06 -1.53; Sn 1.85 1.16 0.07; O -2.00 -0.66 1.80; O -1.92 -1.41 -1.44; Zn -0.81 0.67 2.71; O 1.73 1.68 -1.83; Zn -1.53 2.55 0.60; O -0.61 -3.06 0.91; Sn -2.47 -2.06 0.48; O 0.68 -0.62 -3.23; O 3.12 0.26 1.28; O -3.08 1.54 0.04", "imaginary_wavenumber_cm⁻¹": 1363}, "end": {"hydrogen_is": "a hydroxyl", "hydrogen": [{"nearest_O_Å": 1.017, "next_O_Å": 1.53, "between_those_O_Å": 2.5, "nearest_O's_metals": "Zn at 2.06 Å (4 O), Sn at 2.11 Å (4 O), Zn at 2.27 Å (5 O)", "Bader_charge_e": 0.63}], "trapped_electrons": {"in_a_bond_or_lone_pair_whose_level_is_mixed_with_r²SCAN's_highest_valence_state,_or_lies_under_it": "Sn with 4 O (and gains 0.61 e), Ga with 3 O (and gains 0.56 e)", "closest_of_those_metals": "Sn–Ga at 2.77 Å, against 3.47 in the perfect film"}}, "end_over_the_start_eV": {"r²SCAN": -0.63, "HSE06": -0.67, "DD-PBE0": -0.65, "HISS": -0.55, "HSE06, relaxed": -0.67}, "barrier_eV": {"r²SCAN": 1.44, "HSE06": 1.52, "DD-PBE0": 1.56, "HISS": 1.78, "HSE06, relaxed": 1.52}, "barrier's_range_across_methods": {"eV": 0.34, "percent_of_their_mean": 22}, "zero-point_change_eV": -0.09, "rates": {"100 °C": {"prefactor_THz": 3400.0, "log10_of_the_rate_per_second": {"r²SCAN": -4.0, "HSE06": -5.0, "DD-PBE0": -5.6, "HISS": -8.5, "HSE06, relaxed": -5.0}, "range_in_decades": 4.6, "H's_rate_over_D's": 4.8}, "250 °C": {"prefactor_THz": 840.0, "log10_of_the_rate_per_second": {"r²SCAN": 1.0, "HSE06": 0.3, "DD-PBE0": -0.2, "HISS": -2.2, "HSE06, relaxed": 0.3}, "range_in_decades": 3.3, "H's_rate_over_D's": 2.3}, "400 °C": {"prefactor_THz": 520.0, "log10_of_the_rate_per_second": {"r²SCAN": 3.9, "HSE06": 3.3, "DD-PBE0": 3.0, "HISS": 1.4, "HSE06, relaxed": 3.4}, "range_in_decades": 2.5, "H's_rate_over_D's": 1.9}}}, {"hop": "H moves among the metals", "saddles_on_the_way": 2, "H_moves_Å": [2.89], "film's_change": {"furthest_move": "Ga by 0.93 Å", "move_over_0.5_Å": "1 Ga, 1 O and 1 Zn", "bonds_broken": "1 Zn–O", "bonds_made": "1 Ga–O and 1 Sn–O"}, "saddle": {"its_unstable_mode_moves_most": "H", "hydrogen": [{"nearest_O_Å": 2.462, "its_metals": "Zn at 1.73 Å (4 O)", "Bader_charge_e": -0.43}], "atoms_within_3.5_Å_of_the_moving_H_xyz": "H 0.00 0.00 0.00; Zn 0.67 0.68 1.44; O -1.08 -0.06 2.21; O 1.49 2.00 -0.03; Zn -1.56 -1.57 1.28; Zn 1.26 -2.17 0.76; O 1.57 -1.01 2.25; Sn 0.08 2.74 -1.11; O 2.31 -1.72 -0.74; O -2.47 -1.64 -0.42; O -0.32 -3.26 0.29; O -1.58 3.07 -0.06", "imaginary_wavenumber_cm⁻¹": 290}, "end": {"hydrogen_is": "H on metal", "hydrogen": [{"nearest_O_Å": 2.493, "its_metals": "Zn at 1.70 Å (3 O), Zn at 1.75 Å (4 O)", "Bader_charge_e": -0.44}]}, "end_over_the_start_eV": {"r²SCAN": 1.78, "HSE06": 1.77, "DD-PBE0": 1.75, "HISS": 1.75, "HSE06, relaxed": 1.76}, "barrier_eV": {"r²SCAN": 2.24, "HSE06": 2.25, "DD-PBE0": 2.24, "HISS": 2.24, "HSE06, relaxed": 2.24}, "barrier's_range_across_methods": {"eV": 0.01, "percent_of_their_mean": 1}, "zero-point_change_eV": -0.02, "rates": {"100 °C": {"prefactor_THz": 180.0, "log10_of_the_rate_per_second": {"r²SCAN": -16.0, "HSE06": -16.1, "DD-PBE0": -16.0, "HISS": -16.0, "HSE06, relaxed": -16.0}, "range_in_decades": 0.2, "H's_rate_over_D's": 1.8}, "250 °C": {"prefactor_THz": 180.0, "log10_of_the_rate_per_second": {"r²SCAN": -7.3, "HSE06": -7.4, "DD-PBE0": -7.3, "HISS": -7.3, "HSE06, relaxed": -7.4}, "range_in_decades": 0.1, "H's_rate_over_D's": 1.5}, "400 °C": {"prefactor_THz": 170.0, "log10_of_the_rate_per_second": {"r²SCAN": -2.5, "HSE06": -2.6, "DD-PBE0": -2.5, "HISS": -2.5, "HSE06, relaxed": -2.6}, "range_in_decades": 0.1, "H's_rate_over_D's": 1.4}}}]}], "note_on_the_runs": "A run of rough relaxations has up to four, with the time of all and the steps of the longest.", "run_times": ["rough r²SCAN relaxations of a search, in our DFT code, 16 runs (165 atoms): 450 to 1,534 s each on 4 vCPUs (AMD EPYC, Intel Xeon).", "rough r²SCAN bands, with their saddles and descents, in our DFT code, 23 runs (165 atoms): 339 to 5,944 s each on 4 vCPUs (AMD EPYC, Intel Xeon).", "r²SCAN saddle search and single point, in our DFT code, 3 runs (165 atoms): 250 to 444 s each on 8 vCPUs (AMD EPYC, Intel Xeon).", "single points in HSE06, DD-PBE0, HISS, with the search for lower states, in our DFT code, 2 runs (165 atoms): 44 to 51 s each on one H100.", "HSE06 saddle search and single point, in our DFT code, 2 runs (165 atoms): 31 to 35 s each on one H100.", "r²SCAN relaxation and single point, in our DFT code, 3 runs (165 atoms): 231 to 598 s each on 8 vCPUs (AMD EPYC, Intel Xeon).", "single points in HSE06, DD-PBE0, HISS, with the search for lower states, in our DFT code, 4 runs (165 atoms): 821 to 1,668 s each on 16 vCPUs (AMD EPYC, Intel Xeon).", "HSE06 relaxation and single point, in our DFT code, 2 runs (165 atoms): 589 to 780 s each on 16 vCPUs (AMD EPYC, Intel Xeon).", "the whole cell's rough r²SCAN force constants, by finite differences, in our DFT code, 4 runs (165 atoms): 174 to 207 s each on one H100.", "HSE06 saddle search and single point, in our DFT code (165 atoms): 1,584 s on 16 vCPUs (Intel Xeon).", "HSE06 relaxation and single point, in our DFT code (165 atoms): 27 s on one H100."]}